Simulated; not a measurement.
{"formula": "Fr3Cu3Sb2", "space_group": "R-3m", "property": "relaxed structure and formation energy", "method": {"name": "r²SCAN+rVV10", "program": "dft", "known_error": "On compounds with a large volume per atom in our tests, it missed measured formation enthalpies by 0.06 eV per atom and volumes by 1.7% on average."}, "notes": ["The values with spin–orbit coupling rest on a further run, with no atom moved. All the others leave it out.", "The hull is built from a list of measured and predicted phases of these elements, in the same method. Most of those were relaxed by a learned potential and then loosely by DFT, which in a few left the potential's cell as it was.", "A label such as Fr1 counts that element's sites, in the structure's order.", "Our list of phases has no other structure of this formula, so none was compared.", "Nearly all the compounds of Fr from which the hull is built are copies of like elements' compounds, so a missing competing phase is likelier than usual.", "Francium has no stable isotope, so this crystal is radioactive.", "The gap in r²SCAN+rVV10 is typically 20 to 30% too narrow, by our tests."], "caution": "Some of these results are doubtful; see the notes after them.", "values": {"formation_energy_eV_per_atom": -0.226, "energy_above_hull_meV_per_atom": 112, "band_gap_eV": 1.41, "gap_is_direct": true, "least_direct_gap_eV": 1.41, "density_g_per_cm3": 6.48, "volume_Å3_per_atom": 35.32, "magnetic_order": "none", "formation_energy_with_spin_orbit_eV_per_atom": -0.231, "band_gap_with_spin_orbit_eV": 1.41, "least_direct_gap_with_spin_orbit_eV": 1.41, "dimensions_of_bonding": 3, "is_polar": false, "nearest_neighbours_Å": {"Cu–Sb": 2.5, "Fr–Cu": 3.84}, "neighbours": {"Fr1": "6 Cu at 4.17 Å, 6 Fr at 4.22 Å and 6 Sb at 4.37 Å", "Fr2": "6 Cu at 3.84 Å, 4 Sb (3 at 3.85 and 1 at 3.87 Å) and 4 Fr (1 at 3.85 and 3 at 4.22 Å)", "Cu": "2 Sb at 2.50 Å (180° apart), 4 Cu at 3.32 Å and 6 Fr (4 at 3.84 and 2 at 4.17 Å)", "Sb": "3 Cu at 2.50 Å and 7 Fr (3 at 3.85, 1 at 3.87 and 3 at 4.37 Å) [4 more Fr at 5.21 to 5.30 Å]"}, "lowest_mixture_of_other_formulas": [{"formula": "Fr5Sb4", "space_group": "C2/m", "share_of_atoms": 0.375, "formation_energy_eV_per_atom": -0.551, "structure_is_by_analogy": true}, {"formula": "Cu", "share_of_atoms": 0.375}, {"formula": "Fr2Sb", "space_group": "Pnma", "share_of_atoms": 0.25, "formation_energy_eV_per_atom": -0.528, "structure_is_by_analogy": true}], "energy_above_that_mixture_meV_per_atom": 112}, "structure": {"cell": {"a": 6.64, "c": 22.201}, "sites": [["Fr", "3a", 0, 0, 0], ["Fr", "6c", 0, 0, 0.4133], ["Cu", "9d", 0.5, 0, 0.5], ["Sb", "6c", 0, 0, 0.2389]], "relaxed_in": "r²SCAN+rVV10", "before_relaxation": {"source": "a guess, made by putting other elements into a known structure and scaling its cell", "space_group": "R-3m", "cell": {"a": 6.219, "c": 24.252}, "sites": [["Fr", "3a", 0, 0, 0], ["Fr", "6c", 0, 0, 0.4196], ["Cu", "9d", 0.5, 0, 0.5], ["Sb", "6c", 0, 0, 0.263]]}}, "notes_on_the_results": {"notes": ["DFT reaches this structure both by itself and after a learned potential has taken the relaxation's first steps. No distortion of lower symmetry was looked for, except any that an order of spins or orbitals brings, so the crystal may be unstable against one.", "The crystal's relaxation moved far from the starting structure.", "The formation energy is relative to bcc Fr (a calculated form, as the solid has never been made), fcc Cu and rhombohedral Sb.", "No moments survive from a start with parallel spins.", "The band gap is direct, at the zone-boundary point k = (0, 0.5, 1). Here k is in the reciprocal axes of the conventional cell."]}, "run_times": {"relaxation_and_ground_state": ["The learned potential PET-MAD, first guess at the structure, which DFT may not use (8 atoms): 11 s on 4 vCPUs (AMD EPYC).", "r²SCAN+rVV10 single point, 3 runs (8 atoms): from 52 s (25 k-points) to 74 s (49 k-points, spin-polarised) on 4 vCPUs (Intel Xeon), summing to 3.2 min.", "r²SCAN+rVV10 relaxation, 3 runs (8 atoms): from 73 s (36 k-points, 2 steps) to 4.9 min (49 k-points, 8 steps) on 4 vCPUs (Intel Xeon), summing to 10 min.", "r²SCAN+rVV10 relaxation (8 atoms, 196 k-points, 4 steps): 78 s on 16 vCPUs (Intel Xeon).", "r²SCAN+rVV10 single point with band energies, 2 runs (8 atoms, 36 k-points): 63 s (bands at 10 k-points) and 66 s (bands at 30 k-points) on 4 vCPUs (Intel Xeon).", "r²SCAN+rVV10+SOC single point with band energies (8 atoms, 25 k-points, bands at 10 k-points): 66 s on 16 vCPUs (Intel Xeon).", "Together these used 1.7 vCPU-hours."]}}